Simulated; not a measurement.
{"formula": "NaBa3PaO6", "space_group": "R-3c", "property": "Bader charges", "method": {"name": "r²SCAN, with Bader's analysis of the density", "program": "our DFT code", "known_error": "In our tests on over 100 crystals, our DFT code's and VASP's mean charges of an element differed by 0.01 e in the median, and by about 0.3 e at most, in perchlorates, where our DFT code's match a calculation with all the electrons."}, "notes": ["A Bader charge is not an oxidation state: in a salt it's usually smaller, and in an alloy it also counts how the atoms share the space.", "Our own script averages the atoms' charges, and gives any maximum of the density on a bond between two like atoms of a non-metal or metalloid to those atoms.", "The values leave out spin–orbit coupling.", "The remaining notes are on the crystal's structure and ground state.", "Few compounds of Pa have been made, so a missing competing phase is likelier than usual.", "Where empty 5f levels set the gap, that in r²SCAN can be far narrower than a hybrid functional's, and we haven't tested it against measurement.", "With spin–orbit coupling a gap in r²SCAN is usually too narrow, so it needn't be nearer the real one than the gap without."], "values": {"mean_charges_e": {"Na": 0.86, "Ba": 1.55, "Pa": 2.8, "O": -1.38}, "mean_basin_volumes_Å3": {"Na": 9.0, "Ba": 25.2, "Pa": 15.1, "O": 16.9}}, "structure": {"cell": {"a": 10.667, "c": 12.235}, "sites": [["Na", "6a", 0, 0, 0.25], ["Ba", "18e", 0.3436, 0, 0.25], ["Pa", "6b", 0, 0, 0], ["O", "36f", 0.029, 0.1805, 0.3971]], "relaxed_in": "r²SCAN", "starting_structure": "a guess, made by putting other elements into another crystal's structure, and relaxing or resizing it with learned potentials"}, "ground_state": {"method": "r²SCAN", "program": "our DFT code", "energy_above_hull_meV_per_atom": 0, "magnetic_order": "none"}, "run_times": {"this_property": ["Our DFT code, r²SCAN single point with Bader charges (22 atoms, 108 k-points): 25 s on 4 vCPUs (AMD EPYC)."]}}